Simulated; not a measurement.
{"formula": "Sc2ZrIr9", "space_group": "P4/mmm", "property": "orbital make-up of the electronic states", "method": {"name": "r²SCAN, with Löwdin's projections of the states", "program": "our DFT code", "known_error": "In our tests on 61 crystals, our DFT code and VASP agreed within 0.05 eV on a centre and 1 point on a share nine times in ten, but another choice of orbitals often changes a share by 10 to 60% of itself, and typically moves a centre by 0.1 eV, or by 0.3 for an early metal's d and 0.7 for a metal's p."}, "notes": ["Our DFT code projects the states on free atoms' orbitals, made orthogonal by Löwdin's method, and our own script averages over energy, so counts and shares are approximate.", "A shell's centre is the mean energy of the middle 80% of its filled states, over all its element's atoms, and its marks are the means around their 10% and 90% points. Its count includes its share of the bonds, so a formally empty shell has one too.", "Energies are from the Fermi level, and states are counted down to −12 eV, or −17 for Sc 3d and Zr 4d. A shell may have gaps between its marks, so its centre is a mean and needn't be a level. Weight in a distant band can pull a mark far out, and the centre too.", "Densities of states are of both spins, and are converged to about 5%, except beside narrow peaks and in dips. Those at the Fermi level are averaged over about 0.1 eV, so beside a steep edge they take in its tail.", "The rest of the states lies in shells that aren't named, such as most elements' outer s, or in no orbital, as between the atoms. Most metals' empty p shells aren't projected on, so their neighbours' counts and shares take in part of that weight.", "The d shell of Sc is wide enough to take in part of the neighbours' states, so its weight in the filled states and at the Fermi level can be too high.", "These states are calculated without spin–orbit coupling, which would split Ir 5d."], "structure": {"cell": {"a": 3.935, "c": 11.768}, "sites": [["Sc", "2g", 0, 0, 0.3347], ["Zr", "1a", 0, 0, 0], ["Ir", "1c", 0.5, 0.5, 0], ["Ir", "2e", 0, 0.5, 0.5], ["Ir", "2h", 0.5, 0.5, 0.3338], ["Ir", "4i", 0, 0.5, 0.1682]], "relaxed_in": "r²SCAN", "starting_structure": "a guess, made by putting other elements into another crystal's structure, and relaxing or resizing it with learned potentials"}, "values": {"filled_shells": {"Sc 3d": {"electrons_per_atom": 2.0, "centre_eV": -2.78, "lower_mark_eV": -5.5, "upper_mark_eV": -0.4}, "Zr 4d": {"electrons_per_atom": 3.1, "centre_eV": -3.34, "lower_mark_eV": -5.9, "upper_mark_eV": -0.7}, "Ir 5d": {"electrons_per_atom": 7.9, "centre_eV": -2.97, "lower_mark_eV": -5.3, "upper_mark_eV": -0.8}}, "states_at_the_fermi_level_per_eV_per_atom": 1.04, "mean_states_per_eV_per_atom_in_ranges_from_the_fermi_level": {"−1.5 to 0 eV": 1.13, "−0.3 to 0 eV": 1.03, "0 to 0.3 eV": 0.81, "0 to 1.5 eV": 0.51}, "shares_at_the_fermi_level_percent": {"Ir 5d": 67, "Sc 3d": 10, "Zr 4d": 5, "the rest": 18}, "states_at_the_fermi_level_per_eV_per_atom_of_its_element": {"Sc 3d": 0.62, "Zr 4d": 0.6, "Ir 5d": 0.93}}, "ground_state": {"method": "r²SCAN", "program": "our DFT code", "energy_above_hull_meV_per_atom": 10, "magnetic_order": "none"}, "notes_on_the_results": {"notes": ["Within 1.5 eV of the Fermi level the density of states, per eV and atom and averaged over about 0.1 eV, is highest (1.54) at −0.95 eV. Within 1.5 eV of the Fermi level it is lowest (0.34) at +0.85 eV."]}, "run_times": {"this_property": ["Our DFT code, r²SCAN single point with density of states (12 atoms, 243 k-points, 1,734-point k-mesh for the density of states): 24 s on 16 vCPUs (AMD EPYC)."]}}